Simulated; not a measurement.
{"series": "Ideal strengths of A15 W", "what_changes": "the load", "about": "These values are gathered from the members' own records, and the series may have further members that aren't given here. A pair of members is compared in the methods that have both. The methods disagree on it if two put it in opposite orders, each by more than any stated margin, and it's otherwise too close to tell if one is within that margin. Signs are counted likewise. A percentage is null where the mean size is within the margin. Agreement between methods doesn't show that they're right.", "quantities": [{"quantity": "the peak stress, in GPa", "methods_and_checks": [{"for": ["tension along [1 0 0]", "tension along [1 1 0]", "tension along [1 1 1]"], "about": "The ideal strength is the first peak of the true stress against the engineering strain, along a path that keeps the cell's periodicity and the symmetry that the load leaves. It is an upper bound for a crystal with no defects, and real ones usually fail far below it. Each functional followed its own path in VASP 6.6.1 (a patched build). On the cases calculated so far, the main method missed its check against published measurements, most of them taken from abstracts or at second hand: the limit in tension should be at least the strength of the best whiskers, nanowires and sheets, and was 2.4 times that at the median of 31 axes. But it was over 10% below in 5, mostly fcc metals along [1 1 0], whose measurements are themselves doubtful. Over all, the order was right in 84% of the pairs whose measurements differ by over 30%."}, {"for": ["shear on (0 0 1) along [0 1 0]", "shear on (0 0 1) along [1 1 0]", "shear on (0 1 1) along [1 0 0]"], "about": "The ideal strength is the first peak of the true stress against the engineering strain, along a path that keeps the cell's periodicity and the symmetry that the load leaves. It is an upper bound for a crystal with no defects, and real ones usually fail far below it. Each functional followed its own path in VASP 6.6.1 (a patched build). On the cases calculated so far, the main method missed its check against published measurements, most of them taken from abstracts or at second hand: a crystal's lowest limit in shear differed from the stress at an indenter's first pop-in by 38% (1.9 GPa) at the median of 22 crystals, and was the higher in 12, and the order was right in 83% of the pairs whose measurements differ by over 30%."}], "members": [{"member": "tension along [1 0 0]", "note": "In r²SCAN the path becomes unstable at about 13.2% strain and 41.2 GPa, which is 84% of its highest stress, by a soft phonon at q = (0, 0.5, 0.5). Beyond that the crystal would leave this path. It may fail there, or turn into a less symmetric form that carries more, which wasn't followed.", "r2SCAN": 49.0, "PBEsol": 49.4, "RPBE": 44.6}, {"member": "tension along [1 1 0]", "note": "In r²SCAN the path becomes unstable at about 16.0% strain and 34.5 GPa, which is 95% of its highest stress, by a soft phonon at Γ. Beyond that the crystal would leave this path. It may fail there, or turn into a less symmetric form that carries more, which wasn't followed.", "r2SCAN": 36.4, "PBEsol": 35.3, "RPBE": 32.7}, {"member": "tension along [1 1 1]", "note": "In PBEsol the structure changes abruptly, or the stress dips, just past 20.0% strain and 29.2 GPa, so its highest stress may be another form's. The functionals peak at very different strains, so they may not fail in the same way.", "r2SCAN": 31.0, "PBEsol": 31.3, "RPBE": 28.5}, {"member": "shear on (0 0 1) along [0 1 0]", "r2SCAN": 23.8, "PBEsol": 22.9, "RPBE": 21.3}, {"member": "shear on (0 0 1) along [1 1 0]", "note": "In r²SCAN the path becomes unstable at about 26.1% strain and 21.3 GPa, which is 92% of its highest stress, by a soft phonon at Γ. Beyond that the crystal would leave this path. It may fail there, or turn into a less symmetric form that carries more, which wasn't followed. In r²SCAN the structure changes abruptly, or the stress dips, just past 28.0% strain and 21.5 GPa, so its highest stress may be another form's.", "r2SCAN": 23.2, "PBEsol": 23.2, "RPBE": 21.3}, {"member": "shear on (0 1 1) along [1 0 0]", "r2SCAN": 21.6, "PBEsol": 20.2, "RPBE": 19.1}], "agreement": {"margin": 0.2, "all methods": {"on_each_member's_sign": {"agree": 6, "disagree": 0}, "on_each_pair's_order": {"agree": 14, "disagree": 1}}, "PBEsol against r2SCAN": {"on_each_member's_sign": {"agree": 6, "disagree": 0}, "on_each_pair's_order": {"agree": 14, "disagree": 1}, "mean_difference": -0.45, "mean_absolute_difference_as_percent_of_the_mean_size": 2.2, "mean_absolute_difference_in_changes_between_members_as_percent_of_their_mean_size": 7.7}, "RPBE against r2SCAN": {"on_each_member's_sign": {"agree": 6, "disagree": 0}, "on_each_pair's_order": {"agree": 14, "disagree": 0, "too_close_to_tell": 1}, "mean_difference": -2.92, "mean_absolute_difference_as_percent_of_the_mean_size": 9.5, "mean_absolute_difference_in_changes_between_members_as_percent_of_their_mean_size": 8.8}}}, {"quantity": "the strain at the peak, in per cent", "methods_and_checks": [{"for": ["tension along [1 0 0]", "tension along [1 1 0]", "tension along [1 1 1]"], "about": "The ideal strength is the first peak of the true stress against the engineering strain, along a path that keeps the cell's periodicity and the symmetry that the load leaves. It is an upper bound for a crystal with no defects, and real ones usually fail far below it. Each functional followed its own path in VASP 6.6.1 (a patched build). On the cases calculated so far, the main method missed its check against published measurements, most of them taken from abstracts or at second hand: the limit in tension should be at least the strength of the best whiskers, nanowires and sheets, and was 2.4 times that at the median of 31 axes. But it was over 10% below in 5, mostly fcc metals along [1 1 0], whose measurements are themselves doubtful. Over all, the order was right in 84% of the pairs whose measurements differ by over 30%."}, {"for": ["shear on (0 0 1) along [0 1 0]", "shear on (0 0 1) along [1 1 0]", "shear on (0 1 1) along [1 0 0]"], "about": "The ideal strength is the first peak of the true stress against the engineering strain, along a path that keeps the cell's periodicity and the symmetry that the load leaves. It is an upper bound for a crystal with no defects, and real ones usually fail far below it. Each functional followed its own path in VASP 6.6.1 (a patched build). On the cases calculated so far, the main method missed its check against published measurements, most of them taken from abstracts or at second hand: a crystal's lowest limit in shear differed from the stress at an indenter's first pop-in by 38% (1.9 GPa) at the median of 22 crystals, and was the higher in 12, and the order was right in 83% of the pairs whose measurements differ by over 30%."}], "members": [{"member": "tension along [1 0 0]", "note": "In r²SCAN the path becomes unstable at about 13.2% strain and 41.2 GPa, which is 84% of its highest stress, by a soft phonon at q = (0, 0.5, 0.5). Beyond that the crystal would leave this path. It may fail there, or turn into a less symmetric form that carries more, which wasn't followed.", "r2SCAN": 32.5, "PBEsol": 30.0, "RPBE": 30.0}, {"member": "tension along [1 1 0]", "note": "In r²SCAN the path becomes unstable at about 16.0% strain and 34.5 GPa, which is 95% of its highest stress, by a soft phonon at Γ. Beyond that the crystal would leave this path. It may fail there, or turn into a less symmetric form that carries more, which wasn't followed.", "r2SCAN": 20.0, "PBEsol": 20.0, "RPBE": 20.0}, {"member": "tension along [1 1 1]", "note": "In PBEsol the structure changes abruptly, or the stress dips, just past 20.0% strain and 29.2 GPa, so its highest stress may be another form's. The functionals peak at very different strains, so they may not fail in the same way.", "r2SCAN": 17.5, "PBEsol": 35.0, "RPBE": 35.0}, {"member": "shear on (0 0 1) along [0 1 0]", "r2SCAN": 28.0, "PBEsol": 35.0, "RPBE": 28.0}, {"member": "shear on (0 0 1) along [1 1 0]", "note": "In r²SCAN the path becomes unstable at about 26.1% strain and 21.3 GPa, which is 92% of its highest stress, by a soft phonon at Γ. Beyond that the crystal would leave this path. It may fail there, or turn into a less symmetric form that carries more, which wasn't followed. In r²SCAN the structure changes abruptly, or the stress dips, just past 28.0% strain and 21.5 GPa, so its highest stress may be another form's.", "r2SCAN": 42.0, "PBEsol": 42.0, "RPBE": 42.0}, {"member": "shear on (0 1 1) along [1 0 0]", "r2SCAN": 25.8, "PBEsol": 24.5, "RPBE": 24.5}], "agreement": {"margin": 2.0, "all methods": {"on_each_member's_sign": {"agree": 6, "disagree": 0}, "on_each_pair's_order": {"agree": 10, "disagree": 5}}, "PBEsol against r2SCAN": {"on_each_member's_sign": {"agree": 6, "disagree": 0}, "on_each_pair's_order": {"agree": 10, "disagree": 4, "too_close_to_tell": 1}, "mean_difference": 3.45, "mean_absolute_difference_as_percent_of_the_mean_size": 17.1, "mean_absolute_difference_in_changes_between_members_as_percent_of_their_mean_size": 77.0}, "RPBE against r2SCAN": {"on_each_member's_sign": {"agree": 6, "disagree": 0}, "on_each_pair's_order": {"agree": 10, "disagree": 4, "too_close_to_tell": 1}, "mean_difference": 2.28, "mean_absolute_difference_as_percent_of_the_mean_size": 12.8, "mean_absolute_difference_in_changes_between_members_as_percent_of_their_mean_size": 64.1}}}]}